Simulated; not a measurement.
{"formula": "FrFe2Se3", "space_group": "Cmcm", "property": "Bader charges", "method": {"name": "r²SCAN+rVV10, with Bader's analysis of the density", "program": "our DFT code", "known_error": "In our tests on over 100 crystals, our DFT code's and VASP's mean charges of an element differed by 0.01 e in the median, and by about 0.3 e at most, in perchlorates, where our DFT code's match a calculation with all the electrons."}, "notes": ["Sites are numbered by element in the order of the structure's list, and are given only where an element's atoms differ by 0.05 e or more.", "A Bader charge is not an oxidation state: in a salt it's usually smaller, and in an alloy it also counts how the atoms share the space.", "Our own script averages the atoms' charges, and gives any maximum of the density on a bond between two like atoms of a non-metal or metalloid to those atoms.", "The values leave out spin–orbit coupling.", "The remaining notes are on the crystal's structure and ground state.", "Nearly all the compounds of Fr from which the hull is built are copies of like elements' compounds, so a missing competing phase is likelier than usual.", "Without a U, the gap in r²SCAN+rVV10 of a compound with moments on an open d shell can be several times too narrow.", "r²SCAN+rVV10 can choose the wrong magnetic order, or give one to a crystal that really has none."], "values": {"mean_charges_e": {"Fr": 0.82, "Fe": 0.86, "Se": -0.85}, "charges_of_unlike_sites_e": {"Se1": -0.8, "Se2": -0.88}, "mean_basin_volumes_Å3": {"Fr": 41.0, "Fe": 12.8, "Se": 34.4}}, "structure": {"cell": {"a": 9.871, "b": 11.969, "c": 5.75}, "sites": [["Fr", "4c", 0, 0.1605, 0.25], ["Fe", "8e", 0.3638, 0, 0], ["Se", "4c", 0, 0.6213, 0.25], ["Se", "8g", 0.2343, 0.8885, 0.25]], "relaxed_in": "r²SCAN+rVV10", "starting_structure": "a guess, made by putting other elements into another crystal's structure, with its cell estimated from like compounds, by learned potentials and a fit to DFT's volumes"}, "ground_state": {"method": "r²SCAN+rVV10", "program": "our DFT code", "energy_above_hull_meV_per_atom": 0, "magnetic_order": "antiferromagnetic"}, "run_times": {"this_property": ["Our DFT code, r²SCAN+rVV10 single point with Bader charges (24 atoms, 60 k-points, spin-polarised): 94 s on 16 vCPUs (Intel Xeon)."]}}